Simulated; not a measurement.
{"formula": "Gd3LuV4O16", "space_group": "C222", "property": "orbital make-up of the electronic states", "method": {"name": "r²SCAN, with Löwdin's projections of the states", "program": "our DFT code", "known_error": "In our tests on 61 crystals, our DFT code and VASP agreed within 0.05 eV on a centre and 1 point on a share nine times in ten, but another choice of orbitals often changes a share by 10 to 60% of itself, and typically moves a centre by 0.1 eV, or by 0.3 for an early metal's d and 0.7 for a metal's p."}, "notes": ["Our DFT code projects the states on free atoms' orbitals, made orthogonal by Löwdin's method, and our own script averages over energy, so counts and shares are approximate.", "A shell's centre is the mean energy of the middle 80% of its filled states, over all its element's atoms, and its marks are the means around their 10% and 90% points. Its count includes its share of the bonds, so a formally empty shell has one too.", "What a shell has below the lowest energy that is counted, as in the 2s bands of N, O and F, is left out, so its count can be short.", "r²SCAN puts Gd's filled 4f states about 3 eV too high, and its empty ones too low.", "Energies are from the valence-band top, and states are counted down to −12 eV. A shell may have gaps between its marks, so its centre is a mean and needn't be a level. Weight in a distant band can pull a mark far out, and the centre too.", "The shares of the highest filled and the lowest empty state are means over any states that are degenerate with them. Those within 0.3 eV can differ, since a flatter band nearby can outweigh that state.", "The rest of the states lies in shells that aren't named, such as most elements' outer s, or in no orbital, as between the atoms. Most metals' empty p shells aren't projected on, so their neighbours' counts and shares take in part of that weight.", "The d shells of Gd and Lu are wide enough to take in part of the neighbours' states, so their weight in the filled states can be too high.", "r²SCAN puts Lu's filled 4f levels too high, so their centre is too shallow.", "These states are calculated without spin–orbit coupling, which would split Gd 4f and Lu 4f.", "The remaining notes are on the crystal's structure and ground state.", "In a wide-gap oxide of Ti, V, Nb, Ta, Mo or W, the gap in r²SCAN is typically 0 to 15% below the measured edge of absorption, by our tests.", "r²SCAN can choose the wrong magnetic order, or give one to a crystal that really has none."], "caution": "The crystal's structure or ground state is in some doubt; see the notes after the results.", "structure": {"cell": {"a": 6.31, "b": 10.121, "c": 10.141}, "sites": [["Gd", "2a", 0, 0, 0], ["Gd", "4k", 0.25, 0.25, 0.2526], ["Lu", "2c", 0.5, 0, 0.5], ["V", "2b", 0, 0.5, 0], ["V", "2d", 0, 0, 0.5], ["V", "4k", 0.25, 0.25, 0.7442], ["O", "8l", 0.0785, 0.159, 0.8373], ["O", "8l", 0.0793, 0.3441, 0.6527], ["O", "8l", 0.1726, 0.4082, 0.0914], ["O", "8l", 0.1757, 0.0905, 0.4094]], "relaxed_in": "r²SCAN", "starting_structure": "a guess, made by putting other elements into another crystal's structure, and relaxing or resizing it with learned potentials"}, "values": {"filled_shells": {"Gd 5d": {"electrons_per_atom": 1.1, "centre_eV": -2.55, "lower_mark_eV": -3.7, "upper_mark_eV": -0.9}, "Gd 4f": {"electrons_per_atom": 7.1, "centre_eV": -1.86, "lower_mark_eV": -2.4, "upper_mark_eV": -1.2}, "Lu 5d": {"electrons_per_atom": 1.1, "centre_eV": -2.58, "lower_mark_eV": -3.7, "upper_mark_eV": -0.9}, "Lu 4f": {"electrons_per_atom": 14.0, "centre_eV": -1.6, "lower_mark_eV": -2.0, "upper_mark_eV": -1.1}, "V 3d": {"electrons_per_atom": 2.9, "centre_eV": -2.99, "lower_mark_eV": -3.8, "upper_mark_eV": -1.8}, "O 2p": {"electrons_per_atom": 4.8, "centre_eV": -1.93, "lower_mark_eV": -3.6, "upper_mark_eV": -0.4}}, "shares_within_0.3_eV_of_the_valence_band_top_percent": {"O 2p": 94, "Gd 4f": 2, "Lu 4f": 1, "the rest": 1}, "shares_within_0.3_eV_of_the_conduction_band_bottom_percent": {"V 3d": 69, "Gd 5d": 14, "O 2p": 12, "Lu 5d": 4, "Gd 4f": 1, "the rest": 1}, "shares_of_the_highest_filled_state_percent": {"O 2p": 99, "the rest": 1}, "shares_of_the_lowest_empty_state_percent": {"V 3d": 70, "Gd 5d": 17, "O 2p": 8, "Lu 5d": 5, "the rest": 1}, "other_spins_edge_below_the_valence_band_top_eV": 0.01, "other_spins_edge_above_the_conduction_band_bottom_eV": 0.03, "top_and_bottom_have_opposite_spins": false}, "ground_state": {"method": "r²SCAN", "program": "our DFT code", "energy_above_hull_meV_per_atom": 3, "magnetic_order": "ferrimagnetic", "kind_of_order_is_decided_in_this_method": false}, "notes_on_the_results": {"notes": ["The remaining notes are on the crystal's structure and ground state.", "The magnetic order is undecided, since the lowest states are too close to rank with confidence."]}, "run_times": {"this_property": ["Our DFT code, r²SCAN single point with density of states (24 atoms, 75 k-points, 726-point k-mesh for the density of states, spin-polarised): 7.3 min on 16 vCPUs (Intel Xeon)."]}}